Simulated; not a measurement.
{"property": "how strain changes a point defect's energies", "host": "germanium", "formula": "Ge", "defect": "Ga on a site of Ge paired with Sb on a site of Ge", "symbol": "Ga_Ge–Sb_Ge", "method": "Plane-wave PAW DFT, in a supercell of 256 sites with one k-point away from Γ, Gaussian smearing of 0.01 eV and no symmetry, at 0 K and without vibrations, dispersion or spin–orbit coupling. Each charge starts from its own lowest site, structure and spin, which a search of many sites, rebonded shapes and random moves had found in r²SCAN and HSE06, without strain and with an older build. HSE06 relaxed the atoms to 0.005 eV/Å without strain, and to 0.01 at each strain of the series. DD-r²SCAN and r²SCAN each moved the atoms again, without strain. Each method has its own lattice and elastic constants, and its cutoff's middle is 390 eV in HSE06, 450 eV in DD-r²SCAN and 450 eV in r²SCAN. DD-r²SCAN is a dielectric-dependent global hybrid on r²SCAN, whose 5.8% of exact exchange is the inverse of r²SCAN's optical permittivity. Each relaxed cell was searched for lower electronic states. A strained one starts from the unstrained structure and magnetic order, so another form may come lower under strain. Dipoles come from the stress less the perfect supercell's, averaged over the defect's own symmetry.", "known_error": "Against measurements, and as a share of their mean size, HSE06 missed the volumes of 12 dopants in Si, Ge, GaAs and diamond by 20% on average, the pressure shifts of 16 levels in Si, Ge, GaAs and InP by 19%, and the traceless dipoles of 6 defects in Si and diamond by 26%, with every clear sign right. Most of those levels' shifts are largely the band's own. No other host was checked, and so no oxide or nitride.", "definitions": "Strain and stress are positive in tension. The conventional cell's a lies along x and its b in the plane of x and y, and tensors are listed as xx, yy, zz, yz, xz and xy. The elastic dipole is minus the formation energy's slope in the strain, with the atoms' chemical potentials fixed. The relaxation volume is that energy's slope in the pressure, where 1 Å³ is 6.24 meV/GPa. It's the crystal's change of volume at a fixed number of sites. An atom's listed neighbours are only its nearest, and may leave out bonds that are over about a tenth longer. Germanium's gap and conduction edge are taken at L, as in the real crystal, though a method can put Γ lower. Under biaxial strain the crystal is a film on the named plane with a free face, and under uniaxial stress a bar along the named direction with free sides, both by linear elasticity. Slopes are for the printed orientation under each equivalent plane or direction. The series takes at each sign the one that lowers the energy most, as if the defect could turn.", "notes": ["In this host relaxation volumes, and the slopes that follow from them, depend on the supercell's size. In r²SCAN a larger supercell changed 9 of 13 tested states' relaxation volumes in this host by 12 to 36%."], "host_crystal": {"space_group": "Fd-3m", "a_b_c_Å": {"HSE06": [5.686, 5.686, 5.686], "DD-r²SCAN": [5.667, 5.667, 5.667], "r²SCAN": [5.676, 5.676, 5.676]}, "volume_per_atom_Å3": {"HSE06": 22.98, "DD-r²SCAN": 22.75, "r²SCAN": 22.86}, "bulk_modulus_GPa": {"HSE06": 72, "DD-r²SCAN": 74, "r²SCAN": 72}, "elastic_constants_in_HSE06_GPa": {"C11": 128, "C12": 44, "C44": 68}, "band_gap_eV": {"HSE06": 0.74, "DD-r²SCAN": 0.67, "r²SCAN": 0.43}, "gap_under_pressure_meV_per_GPa": {"HSE06": 50.6, "DD-r²SCAN": 48.3, "r²SCAN": 46.5}}, "states": [{"charge": 0, "net_spin_μB": 0, "structure_in_HSE06": {"point_group_within_0.04_Å": "3m", "in_words": "One Ga has 3 Ge at 2.43 Å and 1 Sb at 2.63 Å, and lies 0.19 Å from a site of Ge, which in the perfect crystal has 4 neighbours at a mean 2.46 Å. One Sb has 3 Ge at 2.62 Å and 1 Ga at 2.63 Å, and lies on a site of Ge, which in the perfect crystal has 4 neighbours at a mean 2.46 Å.", "nearest_atoms_Å": ["Ga -0.76 0.76 -0.76", "Sb 0.76 -0.76 0.76", "Ge -2.09 -0.78 -2.09", "Ge 0.78 2.09 -2.09", "Ge -2.09 2.09 0.78", "Ge -0.72 -2.29 2.29", "Ge 2.29 0.72 2.29", "Ge 2.29 -2.29 -0.72"]}, "Bader_charges_and_volumes_in_HSE06": "Ga +0.40 e and 18.9 Å³; Sb -0.14 e and 31.8 Å³", "elastic_dipole_eV": {"HSE06": [5.3, 5.3, 5.3, 0.1, -0.1, 0.1], "DD-r²SCAN": [5.4, 5.4, 5.4, 0.1, -0.1, 0.1], "r²SCAN": [5.3, 5.3, 5.3, 0.1, -0.1, 0.1]}, "relaxation_volume_Å3": {"HSE06": 11.8, "DD-r²SCAN": 11.8, "r²SCAN": 11.9}, "slopes_of_the_formation_energy": {"meV_per_%_of_biaxial_strain": {"(0 0 1), (0 1 0), (1 0 0)": {"HSE06": -70, "DD-r²SCAN": -71, "r²SCAN": -69}}, "meV_per_%_of_strain_under_uniaxial_stress": {"[1 1 0], [1 0 -1], [0 1 1]": {"HSE06": -35, "DD-r²SCAN": -35, "r²SCAN": -35}, "[1 -1 0], [1 0 1], [0 1 -1]": {"HSE06": -33, "DD-r²SCAN": -34, "r²SCAN": -33}}}}], "agreement_of_the_methods": "Each of the defect's volumes and slopes has 3 methods. Of the 4 that aren't close to zero, they agree on every sign, and their range is a median 2% of the largest size.", "series_in_HSE06": {"hydrostatic_pressure": {"volume_change_%": [-1.5, 0.0, 1.5], "pressure_GPa": [1.13, 0.0, -1.04], "band_gap_eV": [0.796, 0.74, 0.686], "charge_0": {"change_in_formation_energy_meV": [81, 0, -79], "mean_distance_from_Ga_to_its_3_nearest_Ge_Å": [2.415, 2.427, 2.439], "mean_distance_from_Sb_to_its_3_nearest_Ge_Å": [2.609, 2.621, 2.633]}}, "biaxial_strain_on_(0 0 1)_unless_another_is_named": {"strain_%": [-2.0, -1.0, 0.0, 1.0, 2.0], "stress_GPa": [-3.05, -1.47, 0.0, 1.36, 2.62], "volume_change_per_unit_strain": 1.3, "band_gap_eV": [0.715, 0.735, 0.74, 0.598, 0.45], "charge_0": {"change_in_formation_energy_meV": [140, 70, 0, -69, -138], "mean_distance_from_Ga_to_its_3_nearest_Ge_Å": [2.407, 2.417, 2.427, 2.438, 2.448], "mean_distance_from_Sb_to_its_3_nearest_Ge_Å": [2.601, 2.611, 2.621, 2.631, 2.642]}}, "uniaxial_stress_along_[1 1 0]_unless_another_is_named": {"strain_%": [-1.0, 0.0, 1.0], "stress_GPa": [-1.42, 0.0, 1.35], "volume_change_per_unit_strain": 0.64, "band_gap_eV": [0.639, 0.74, 0.616], "charge_0": {"direction": ["[1 -1 0]", null, "[1 1 0]"], "change_in_formation_energy_meV": [33, 0, -35], "mean_distance_from_Ga_to_its_3_nearest_Ge_Å": [2.424, 2.427, 2.434], "mean_distance_from_Sb_to_its_3_nearest_Ge_Å": [2.617, 2.621, 2.627]}}}, "run_times": ["HSE06 relaxation and search for lower states of the perfect supercell, in the DFT code (256 atoms): 84 s on one H200.", "HSE06 relaxation and search for lower states, in the DFT code (256 atoms): 91 s on one H100.", "HSE06 relaxations and searches for lower states under strain of the perfect supercell, in the DFT code, 4 runs (256 atoms): 146 to 266 s each on one H200.", "HSE06 relaxations and searches for lower states under strain, in the DFT code (256 atoms): 637 s on one H100.", "DD-r²SCAN relaxation and search for lower states of the perfect supercell, in the DFT code (256 atoms): 108 s on one H200.", "DD-r²SCAN relaxation and search for lower states, in the DFT code (256 atoms): 111 s on one H100.", "r²SCAN relaxation and search for lower states of the perfect supercell, in the DFT code (256 atoms): 252 s on 32 vCPUs (AMD EPYC).", "r²SCAN relaxation and search for lower states, in the DFT code (256 atoms): 524 s on 32 vCPUs (AMD EPYC 9755)."]}